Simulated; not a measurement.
{"formula": "Ba6La2Al4O15", "space_group": "P2/c", "property": "Bader charges", "method": {"name": "r²SCAN, with Bader's analysis of the density", "program": "our DFT code", "known_error": "In our tests on over 100 crystals, our DFT code's and VASP's mean charges of an element differed by 0.01 e in the median, and by about 0.3 e at most, in perchlorates, where our DFT code's match a calculation with all the electrons."}, "notes": ["Sites are numbered by element in the order of the structure's list, and are given only where an element's atoms differ by 0.05 e or more.", "A Bader charge is not an oxidation state: in a salt it's usually smaller, and in an alloy it also counts how the atoms share the space.", "Our own script averages the atoms' charges, and gives any maximum of the density on a bond between two like atoms of a non-metal or metalloid to those atoms.", "The remaining notes are on the crystal's structure and ground state.", "The gap in r²SCAN is typically 20 to 30% too narrow, by our tests."], "structure": {"cell": {"a": 8.005, "b": 5.995, "c": 18.671, "beta": 91.23}, "sites": [["Ba", "2e", 0, 0.2168, 0.25], ["Ba", "2f", 0.5, 0.1665, 0.25], ["Ba", "4g", 0.0338, 0.2536, 0.5929], ["Ba", "4g", 0.494, 0.2596, 0.5847], ["La", "4g", 0.246, 0.2472, 0.4104], ["Al", "4g", 0.2192, 0.2806, 0.765], ["Al", "4g", 0.2478, 0.2454, 0.0598], ["O", "2e", 0, 0.7071, 0.25], ["O", "4g", 0.0635, 0.266, 0.1109], ["O", "4g", 0.2354, 0.4717, 0.9976], ["O", "4g", 0.2379, 0.0071, 0.5102], ["O", "4g", 0.2481, 0.0773, 0.834], ["O", "4g", 0.2702, 0.4561, 0.3005], ["O", "4g", 0.303, 0.1833, 0.6859], ["O", "4g", 0.4536, 0.2599, 0.0968]], "relaxed_in": "r²SCAN", "starting_structure": "a guess, made by putting other elements into another crystal's structure, and relaxing or resizing it with learned potentials"}, "values": {"mean_charges_e": {"Ba": 1.57, "La": 2.1, "Al": 2.54, "O": -1.58}, "charges_of_unlike_sites_e": {"O1": -1.68, "O2": -1.59, "O3": -1.57, "O4": -1.56, "O5": -1.57, "O6": -1.58, "O7": -1.6, "O8": -1.57}, "mean_basin_volumes_Å3": {"Ba": 24.1, "La": 17.9, "Al": 3.6, "O": 16.9}}, "ground_state": {"method": "r²SCAN", "program": "our DFT code", "energy_above_hull_meV_per_atom": 0, "magnetic_order": "none"}, "run_times": {"this_property": ["Our DFT code, r²SCAN single point with Bader charges (54 atoms, 50 k-points): 44 s on 16 vCPUs (AMD EPYC)."]}}